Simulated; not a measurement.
{"series": "On the (111) face of a bixbyite oxide, a metal atom takes 3 Cl and then 1 NH₃", "what_changes": "the compound", "about": "These values are gathered from the members' own records, and the series may have further members that aren't given here. A pair of members is compared in the methods that have both. The methods disagree on it if two put it in opposite orders, each by more than any stated margin, and it's otherwise too close to tell if one is within that margin. Signs are counted likewise. A percentage is null where the mean size is within the margin. Agreement between methods doesn't show that they're right.", "quantities": [{"quantity": "the energy to take up the last ligand, in eV", "methods_and_checks": ["A model of a step in thermal atomic layer etching. Materials and reagents are varied systematically, so this pair needn't be a known or workable etch. Each value is the energy of its equation's right side less the left, so a large positive one is a very unfavourable step. What isn't in square brackets is a gas. Each gas is the one written molecule, though some would condense or form dimers, as those of Al and Ga do strongly. Plane-wave PAW DFT, with no zero-point terms. Learned potentials proposed the structures, r²SCAN+rVV10 converged them, and any other method is a single point on those. RPBE has no dispersion term, so can put a state that dispersion binds, as it does a large adsorbed molecule, far too high. This sort of step hasn't been checked against measurements on surfaces. With two or more ligands on the atom, one search alone can miss a far lower form. "], "members": [{"member": "In₂O₃", "note": "[In with 3 Cl, 3 H] + NH₃ → [In with 3 Cl and 1 NH₃, 3 H]. With 3 Cl, 3 of the surface's own O have changed site. That state's energy includes this, on which the methods can differ much. With 3 Cl, a ligand is mainly bonded to a neighbouring In atom. With 3 Cl and 1 NH₃, 1 Cl lies under the surface, and no way there was calculated. So that state's energy isn't that of binding on top. With 3 Cl and 1 NH₃, 2 of the surface's own O have changed site. That state's energy includes this, on which the methods can differ much. By a learned potential, the surface with 3 Cl on its In atom and 3 H on its O atoms is metastable by about 1.0 eV.", "r²SCAN+rVV10": -0.98, "HSE06-D3(BJ)": -0.98, "rev-vdW-DF2": -0.95, "ωB97M-V": -1.08}, {"member": "Y₂O₃", "note": "[Y with 3 Cl, 3 H] + NH₃ → [Y with 3 Cl and 1 NH₃, 3 H]. With 3 Cl, 3 of the surface's own O have changed site. That state's energy includes this, on which the methods can differ much. With 3 Cl and 1 NH₃, 1 Cl lies under the surface, and no way there was calculated. So that state's energy isn't that of binding on top. With 3 Cl and 1 NH₃, 2 of the surface's own O have changed site. That state's energy includes this, on which the methods can differ much. By a learned potential, the surface with 3 Cl and 1 NH₃ on its Y atom and 3 H on its O atoms is metastable by about 1.3 eV.", "r²SCAN+rVV10": -0.32, "HSE06-D3(BJ)": -0.27, "rev-vdW-DF2": -0.35, "RPBE": -0.25, "ωB97M-V": -0.45}]}, {"quantity": "the energy for the atom to leave with its ligands, in eV", "methods_and_checks": ["A model of a step in thermal atomic layer etching. Materials and reagents are varied systematically, so this pair needn't be a known or workable etch. Each value is the energy of its equation's right side less the left, so a large positive one is a very unfavourable step. What isn't in square brackets is a gas. Each gas is the one written molecule, though some would condense or form dimers, as those of Al and Ga do strongly. Plane-wave PAW DFT, with no zero-point terms. Learned potentials proposed the structures, r²SCAN+rVV10 converged them, and any other method is a single point on those. RPBE has no dispersion term, so can put a state that dispersion binds, as it does a large adsorbed molecule, far too high. This sort of step hasn't been checked against measurements on surfaces. With two or more ligands on the atom, one search alone can miss a far lower form. "], "members": [{"member": "In₂O₃", "note": "[In with 3 Cl and 1 NH₃, 3 H] → [vacancy, 3 H] + InCl₃(NH₃). With 3 Cl and 1 NH₃, 1 Cl lies under the surface, and no way there was calculated. So that state's energy isn't that of binding on top. With 3 Cl and 1 NH₃, 2 of the surface's own O have changed site. That state's energy includes this, on which the methods can differ much. By a learned potential, the surface with 3 Cl and 1 NH₃ on its In atom and 3 H on its O atoms is metastable by about 0.5 eV.", "r²SCAN+rVV10": 3.57, "HSE06-D3(BJ)": 3.42, "rev-vdW-DF2": 2.81, "ωB97M-V": 3.71}, {"member": "Y₂O₃", "note": "[Y with 3 Cl and 1 NH₃, 3 H] → [vacancy, 3 H] + YCl₃(NH₃). With 3 Cl and 1 NH₃, 1 Cl lies under the surface, and no way there was calculated. So that state's energy isn't that of binding on top. With 3 Cl and 1 NH₃, 2 of the surface's own O have changed site. That state's energy includes this, on which the methods can differ much. By a learned potential, the surface with 3 Cl and 1 NH₃ on its Y atom and 3 H on its O atoms is metastable by about 1.3 eV.", "r²SCAN+rVV10": 6.62, "HSE06-D3(BJ)": 6.71, "rev-vdW-DF2": 5.96, "RPBE": 3.92, "ωB97M-V": 7.02}]}, {"quantity": "the energy of the whole removal from this site, in eV", "methods_and_checks": ["A model of a step in thermal atomic layer etching. Materials and reagents are varied systematically, so this pair needn't be a known or workable etch. Each value is the energy of its equation's right side less the left, so a large positive one is a very unfavourable step. What isn't in square brackets is a gas. Each gas is the one written molecule, though some would condense or form dimers, as those of Al and Ga do strongly. Plane-wave PAW DFT, with no zero-point terms. Learned potentials proposed the structures, r²SCAN+rVV10 converged them, and any other method is a single point on those. RPBE has no dispersion term, so can put a state that dispersion binds, as it does a large adsorbed molecule, far too high. This sort of step hasn't been checked against measurements on surfaces. With two or more ligands on the atom, one search alone can miss a far lower form. "], "members": [{"member": "In₂O₃", "note": "[surface] + 3 HCl + NH₃ → [vacancy, 3 H] + InCl₃(NH₃).", "r²SCAN+rVV10": -2.66, "HSE06-D3(BJ)": -2.74, "rev-vdW-DF2": -2.46, "RPBE": -2.5, "ωB97M-V": -2.65}, {"member": "Y₂O₃", "note": "[surface] + 3 HCl + NH₃ → [vacancy, 3 H] + YCl₃(NH₃).", "r²SCAN+rVV10": -1.73, "HSE06-D3(BJ)": -1.69, "rev-vdW-DF2": -1.54, "RPBE": -1.91, "ωB97M-V": -1.59}], "agreement": {"margin": 0.03, "all methods but RPBE": {"on_each_member's_sign": {"agree": 2, "disagree": 0}, "on_each_pair's_order": {"agree": 1, "disagree": 0}}, "all methods": {"on_each_member's_sign": {"agree": 2, "disagree": 0}, "on_each_pair's_order": {"agree": 1, "disagree": 0}}, "HSE06-D3(BJ) against r²SCAN+rVV10": {"on_each_member's_sign": {"agree": 2, "disagree": 0}, "on_each_pair's_order": {"agree": 1, "disagree": 0}, "mean_difference": -0.02, "mean_absolute_difference_as_percent_of_the_mean_size": 2.7, "mean_absolute_difference_in_changes_between_members_as_percent_of_their_mean_size": 12.9}, "rev-vdW-DF2 against r²SCAN+rVV10": {"on_each_member's_sign": {"agree": 2, "disagree": 0}, "on_each_pair's_order": {"agree": 1, "disagree": 0}, "mean_difference": 0.195, "mean_absolute_difference_as_percent_of_the_mean_size": 8.9, "mean_absolute_difference_in_changes_between_members_as_percent_of_their_mean_size": 1.1}, "ωB97M-V against r²SCAN+rVV10": {"on_each_member's_sign": {"agree": 2, "disagree": 0}, "on_each_pair's_order": {"agree": 1, "disagree": 0}, "mean_difference": 0.075, "mean_absolute_difference_as_percent_of_the_mean_size": 3.4, "mean_absolute_difference_in_changes_between_members_as_percent_of_their_mean_size": 14.0}, "RPBE against r²SCAN+rVV10": {"on_each_member's_sign": {"agree": 2, "disagree": 0}, "on_each_pair's_order": {"agree": 1, "disagree": 0}, "mean_difference": -0.01, "mean_absolute_difference_as_percent_of_the_mean_size": 7.7, "mean_absolute_difference_in_changes_between_members_as_percent_of_their_mean_size": 36.6}}}, {"quantity": "the energy of the whole removal from the bulk crystal, in eV", "methods_and_checks": ["A model of a step in thermal atomic layer etching. Materials and reagents are varied systematically, so this pair needn't be a known or workable etch. Each value is the energy of its equation's right side less the left, so a large positive one is a very unfavourable step. What isn't in square brackets is a gas. Each gas is the one written molecule, though some would condense or form dimers, as those of Al and Ga do strongly. Plane-wave PAW DFT, with no zero-point terms. Learned potentials proposed the structures, r²SCAN+rVV10 converged them, and any other method is a single point on those. RPBE has no dispersion term, so can put a state that dispersion binds, as it does a large adsorbed molecule, far too high. This sort of step hasn't been checked against measurements on surfaces. With two or more ligands on the atom, one search alone can miss a far lower form. "], "members": [{"member": "In₂O₃", "note": "[In's share of the crystal] + 3 HCl + NH₃ → InCl₃(NH₃) + 1.5 H₂O.", "r²SCAN+rVV10": -1.42, "HSE06-D3(BJ)": -1.6, "rev-vdW-DF2": -1.54, "RPBE": -2.19, "ωB97M-V": -1.47}, {"member": "Y₂O₃", "note": "[Y's share of the crystal] + 3 HCl + NH₃ → YCl₃(NH₃) + 1.5 H₂O.", "r²SCAN+rVV10": -0.32, "HSE06-D3(BJ)": -0.29, "rev-vdW-DF2": -0.29, "RPBE": -1.03, "ωB97M-V": -0.21}], "agreement": {"margin": 0.03, "all methods but RPBE": {"on_each_member's_sign": {"agree": 2, "disagree": 0}, "on_each_pair's_order": {"agree": 1, "disagree": 0}}, "all methods": {"on_each_member's_sign": {"agree": 2, "disagree": 0}, "on_each_pair's_order": {"agree": 1, "disagree": 0}}, "HSE06-D3(BJ) against r²SCAN+rVV10": {"on_each_member's_sign": {"agree": 2, "disagree": 0}, "on_each_pair's_order": {"agree": 1, "disagree": 0}, "mean_difference": -0.075, "mean_absolute_difference_as_percent_of_the_mean_size": 12.1, "mean_absolute_difference_in_changes_between_members_as_percent_of_their_mean_size": 19.1}, "rev-vdW-DF2 against r²SCAN+rVV10": {"on_each_member's_sign": {"agree": 2, "disagree": 0}, "on_each_pair's_order": {"agree": 1, "disagree": 0}, "mean_difference": -0.045, "mean_absolute_difference_as_percent_of_the_mean_size": 8.6, "mean_absolute_difference_in_changes_between_members_as_percent_of_their_mean_size": 13.6}, "ωB97M-V against r²SCAN+rVV10": {"on_each_member's_sign": {"agree": 2, "disagree": 0}, "on_each_pair's_order": {"agree": 1, "disagree": 0}, "mean_difference": 0.03, "mean_absolute_difference_as_percent_of_the_mean_size": 9.2, "mean_absolute_difference_in_changes_between_members_as_percent_of_their_mean_size": 14.5}, "RPBE against r²SCAN+rVV10": {"on_each_member's_sign": {"agree": 2, "disagree": 0}, "on_each_pair's_order": {"agree": 1, "disagree": 0}, "mean_difference": -0.74, "mean_absolute_difference_as_percent_of_the_mean_size": 85.1, "mean_absolute_difference_in_changes_between_members_as_percent_of_their_mean_size": 5.5}}}]}